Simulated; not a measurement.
{"formula": "Fr2VS2", "space_group": "Ibam", "property": "effective masses", "method": {"name": "r²SCAN+rVV10 without spin–orbit coupling or phonons, as the bare bands' conductivity masses, averaged over each edge's carriers at 300 K", "program": "The DFT code and BoltzTraP2 26.3.1"}, "notes": ["A carrier's mass is the harmonic mean over directions.", "The distance to the next band is the least at one k-point, among the states within 0.1 eV of the edge.", "The moments are held in their order, which a real crystal may have lost at 300 K. Another order, even of nearly the same energy, can halve or double a heavy mass.", "The remaining notes are on the crystal's structure and ground state.", "Nearly all the compounds of Fr from which the hull is built are copies of like elements' compounds, so a missing competing phase is likelier than usual.", "Without a U, the gap in r²SCAN+rVV10 of a compound with moments on an open d shell can be several times too narrow.", "r²SCAN+rVV10 can choose the wrong magnetic order, or give one to a crystal that really has none."], "caution": "Some of these results are doubtful; see the notes after them.", "structure": {"cell": {"a": 7.368, "b": 14.013, "c": 6.448}, "sites": [["Fr", "8j", 0.1594, 0.347, 0], ["V", "4a", 0, 0, 0.25], ["S", "8j", 0.1685, 0.0907, 0]], "relaxed_in": "r²SCAN+rVV10", "starting_structure": "a guess, made by putting other elements into another crystal's structure, with its cell estimated from like compounds, by learned potentials and a fit to DFT's volumes"}, "values": {"electron_mass_mₑ": 1.6, "electron_masses_by_direction_mₑ": {"along c": 1.3, "along b": 1.4, "along a": 2.6}, "electron_density_of_states_mass_mₑ": 1.6, "effective_density_of_conduction_states_at_300_K_per_cm3": 5e+19, "distance_to_the_next_conduction_band_of_its_spin_eV": 0.03, "hole_mass_mₑ": 6.6, "hole_masses_by_direction_mₑ": {"along c": 2.9, "along a": 16, "along b": 24}, "hole_density_of_states_mass_mₑ": 9.8, "effective_density_of_valence_states_at_300_K_per_cm3": 7.7e+20, "distance_to_the_next_valence_band_of_its_spin_eV": 0.0}, "ground_state": {"method": "r²SCAN+rVV10", "program": "dft", "energy_above_hull_meV_per_atom": 88, "magnetic_order": "antiferromagnetic"}, "notes_on_the_results": {"notes": ["Two bands of one spin meet at the valence top, to within 5 meV.", "The gap of these bands, 0.58 eV, is well under HSE06's, 1.42, but HSE06 can overstate the gaps of such compounds, so either may be the nearer.", "The real crystal may be a metal, without these band edges.", "The magnetic cell is twice as large as the crystal's primitive cell. That folds the bands, so the next band can be the same one, brought from another wavevector."], "on_the_method": {"known_error": "We have no test on magnets or on bands as narrow as its holes', whose masses depend strongly on the functional, and whose real carriers often hop as small polarons."}}, "run_times": {"this_property": ["r²SCAN+rVV10 single point with band energies, 6 runs (20 atoms, 72 k-points, spin-polarised): from 2.1 min (bands at 26 k-points) to 10 min (bands at 222 k-points) on 16 vCPUs (Intel Xeon), summing to 36 min.", "BoltzTraP2, band interpolation and Boltzmann transport (20 atoms, 18 bands, 511 irreducible k-points): 29 s on 4 vCPUs (Intel Xeon).", "Together these used 9.7 vCPU-hours."]}}